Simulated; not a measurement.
{"formula": "FrBH4", "space_group": "F-43m", "property": "Bader charges", "method": {"name": "r²SCAN, with Bader's analysis of the density", "program": "our DFT code", "known_error": "In our tests on over 100 crystals, our DFT code's and VASP's mean charges of an element differed by 0.01 e in the median, and by about 0.3 e at most, in perchlorates, where our DFT code's match a calculation with all the electrons."}, "notes": ["A Bader charge is not an oxidation state: in a salt it's usually smaller, and in an alloy it also counts how the atoms share the space.", "Our own script averages the atoms' charges, and gives any maximum of the density on a bond between two like atoms of a non-metal or metalloid to those atoms.", "The values leave out spin–orbit coupling.", "The remaining notes are on the crystal's structure and ground state.", "Nearly all the compounds of Fr from which the hull is built are copies of like elements' compounds, so a missing competing phase is likelier than usual.", "The gap in r²SCAN is typically 20 to 30% too narrow, by our tests.", "With spin–orbit coupling a gap in r²SCAN is usually too narrow, so it needn't be nearer the real one than the gap without."], "values": {"mean_charges_e": {"Fr": 0.88, "B": 1.79, "H": -0.67}, "mean_basin_volumes_Å3": {"Fr": 44.1, "B": 4.1, "H": 12.5}}, "structure": {"cell": {"a": 7.502}, "sites": [["Fr", "4a", 0, 0, 0], ["B", "4b", 0.5, 0.5, 0.5], ["H", "16e", 0.4056, 0.4056, 0.4056]], "relaxed_in": "r²SCAN", "starting_structure": "a guess, made by putting other elements into another crystal's structure, with its cell estimated from like compounds, by learned potentials and a fit to DFT's volumes"}, "ground_state": {"method": "r²SCAN", "program": "our DFT code", "energy_above_hull_meV_per_atom": 0, "magnetic_order": "none"}, "notes_on_the_results": {"notes": ["The basins leave out 7% of the cell, where the density is under 0.001 electrons per bohr³."]}, "run_times": {"this_property": ["Our DFT code, r²SCAN single point with Bader charges (6 atoms, 7×7×7 k-mesh): 6 s on 4 vCPUs (Intel Xeon)."]}}